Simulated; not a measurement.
{"material": "I4/mmm Bi₂O₂Se(103) on F-43m ZnS(110)", "family": "junctions of semiconductors and insulators", "design": {"substrate": "ZnS", "film": "Bi2O2Se", "fit": 1}, "method": "One abrupt interface between two stoichiometric slabs in vacuum, at 0 K, with the film strained to the substrate. Indices are on the axes of each space group's standard setting. Each crystal was relaxed beforehand in r²SCAN+rVV10 in VASP. The learned potential PET-MAD ranked its faces and endings, and with D3 chose the arrangement, and but for magnetic metals and some other magnets set the film's thinning and inner displacements and each slab's far face, which DFT holds as they are. r²SCAN+rVV10 in our DFT code (PAW, 480 eV, dipole correction) relaxed up to 6 Å on each side of the interface, and the same atoms of each slab alone, for up to three pairs of endings. The values are those of the pair with the highest work of separation less the cost of its two cuts, which is the potential's less what the bare slabs gain in DFT. Band edges are those of the unstrained bulk crystals in HSE06, plus any spin–orbit shift, lined up by the atoms' potentials in each slab's middle, and followed to the interface along any field there. The spin–orbit shifts of Bi₂O₂Se are HSE06's own, on that build. They're how far the whole zone's edges move, against the mean potential, when the coupling is turned on. The spin–orbit shifts of ZnS are from r²SCAN in VASP.", "check_against_measurements": {"summary": "The valence offsets were compared with published measurements on 103 pairs, whatever face was measured, and the conduction offsets on 40, many of them derived from measured gaps. They were 0.91 and 0.93 eV off (root mean square). Half of the valence offsets were within 0.38 eV, but 19 missed by over 1 eV, and the worst by 3.9 eV. Sorted afterwards, those with a face that is said to be made neutral by a partly filled plane, or with a warning of a field, did no better than predicting no change, and those with a gap of over 6 eV were about 1.2 eV off. The work and the dipole are unchecked. About a fifth of the library was added after this comparison: most of its magnets, ordered alloys and semimetals, every crystal of over 24 atoms, and those with Pr, Nd or a noble gas.", "properties": {"valence offset": {"bar": "missed, with a mean error in a change of 0.92 eV, against a bar of 0.35 and 1.76 for predicting no change", "least_change_taken_as_resolved": "0.95 eV"}, "conduction offset": {"bar": "missed, with a mean error in a change of 0.70 eV, against a bar of 0.35 and 1.42 for predicting no change", "least_change_taken_as_resolved": "0.95 eV"}}}, "known_limit": "Our DFT code often warns that a k-mesh, which is shifted off Γ, lacks the crystal's symmetry. For 107 bulk crystals with that warning, the HSE06 gaps were within 0.1 eV of VASP's. Its effect on the slabs is untested.", "warnings": ["Nothing tests how far the two crystals would react in time, or whether this interface could be grown. Other faces, endings or oxygen contents can give very different values."], "caution": "Some of these results are doubtful; see the notes after them.", "substrate": {"formula": "ZnS", "space_group": "F-43m", "lattice_lengths_A": [5.37, 5.37, 5.37], "face": "(110)", "cells_in_the_ending": 1, "outer_planes_before_relaxing": "ZnS, ZnS at 1.9 Å", "on_the_relaxed_bare_face": "each element's outermost atom lies at a depth of 0.0 Å for S and 0.6 Å for Zn", "hse06_gap_eV": 3.4, "r2scan_rvv10_gap_without_spin_orbit_coupling_eV": 2.7, "spin_orbit_coupling_included": true, "bare_ionisation_energy_eV": 6.79, "bare_electron_affinity_eV": 3.39}, "film": {"formula": "Bi2O2Se", "space_group": "I4/mmm", "lattice_lengths_A": [3.884, 3.884, 12.224], "face": "(103)", "cells_in_the_ending": 1, "outer_planes_before_relaxing": "O, BiSe at 0.6 Å, Bi at 0.9 Å, O at 1.4 Å", "on_the_relaxed_bare_face": "each element's outermost atom lies at a depth of 0.0 Å for O, 0.7 Å for Bi and 0.9 Å for Se", "note": "The lattice lengths are the unstrained crystal's, and the bare levels the strained film's.", "hse06_gap_eV": 0.86, "r2scan_rvv10_gap_without_spin_orbit_coupling_eV": 0.85, "spin_orbit_coupling_included": true, "bare_ionisation_energy_eV": 5.48, "bare_electron_affinity_eV": 4.62}, "fit": "2 cells of Bi₂O₂Se(103) on 3 of ZnS(110), with [010] along [1-10], in 61.2 Å² and 140 atoms; the film is strained by −2.2% and −4.6% in the plane and +4.9% along its normal", "values": {"valence_offset_eV": 0.61, "conduction_offset_eV": -1.93, "work_of_separation_J_per_m2": 0.61, "shortest_distance_across_A": 1.97, "interface_dipole_eV": -0.7, "alignment": "straddling (type I), with the lower conduction edge in Bi₂O₂Se and the higher valence edge in Bi₂O₂Se"}, "standard_errors": {}, "definitions": {"valence_offset_eV": "The film's valence edge less the substrate's.", "conduction_offset_eV": "The film's conduction edge less the substrate's.", "work_of_separation_J_per_m2": "The energy to part the interface into two relaxed slabs, with the film still strained.", "shortest_distance_across_A": "The shortest distance between an atom of the substrate and one of the film.", "interface_dipole_eV": "How far joining raises the film's levels against the substrate's, from where a common vacuum level puts them."}, "search": ["the learned potential PET-MAD, with D3's dispersion, relaxed 32 placings, and has a work of separation of 0.62 J/m² for this one", "ZnS ends, before relaxing and in one cell of its face, in ZnS, ZnS at 1.9 Å", "Bi₂O₂Se ends, before relaxing and in one cell of its face, in O, BiSe at 0.6 Å, Bi at 0.9 Å, O at 1.4 Å"], "other_endings": [], "bonding": "shortest distance across 1.97 Å (O–Zn, the film's atom first); contacts within 1.17 times their covalent radii and 0.7 Å of both atoms' shortest: O–Zn 1.6 per nm² at 1.97 Å, Se–Zn 1.6 per nm² at 2.53 Å, Bi–S 1.6 per nm² at 2.80 Å", "structure": {"cell_A": [[3.798, 0.0, 0.0], [0.0, 16.111, 0.0], [0.0, 0.0, 56.0]], "symbols": "Zn S Zn S Zn S Zn S Zn S Zn S Zn S Zn S Zn S Zn S Zn S Zn S Zn S Zn S Zn S Zn S Zn S Zn S Zn S Zn S Zn S Zn S Zn S Zn S Zn S Zn S Zn S Zn S Zn S Zn S O Bi Se Bi O O Bi Se Bi O O Bi Se Bi O O Bi Se Bi O O Bi Se Bi O O Bi Se Bi O O Bi Se Bi O O Bi Se Bi O O Bi Se Bi O O Bi Se Bi O O Bi Se Bi O O Bi Se Bi O O Bi Se Bi O O Bi Se Bi O O Bi Se Bi O O Bi Se Bi O", "substrate_atoms": 60, "positions_from_the_learned_potential_A": [[1.9, 3.07, 7.91], [3.8, 4.12, 7.34], [0.0, 16.11, 9.28], [1.9, 1.34, 9.38], [1.9, 2.7, 11.29], [0.0, 4.05, 11.24], [3.8, 5.37, 13.16], [1.9, 1.34, 13.16], [1.9, 2.69, 15.06], [3.8, 4.03, 15.06], [0.0, 0.0, 16.96], [1.9, 1.34, 16.96], [1.9, 2.69, 18.86], [0.0, 4.03, 18.86], [0.02, 0.01, 20.75], [1.91, 1.34, 20.74], [1.91, 2.68, 22.63], [3.78, 4.02, 22.66], [0.45, 0.12, 24.48], [2.33, 1.45, 24.52], [1.9, 8.44, 7.91], [3.8, 9.49, 7.34], [0.0, 5.37, 9.28], [1.9, 6.71, 9.38], [1.9, 8.07, 11.29], [0.0, 9.42, 11.24], [3.8, 10.74, 13.16], [1.9, 6.71, 13.16], [1.9, 8.06, 15.06], [3.8, 9.4, 15.06], [0.0, 5.37, 16.96], [1.9, 6.71, 16.96], [1.9, 8.06, 18.86], [0.0, 9.4, 18.86], [0.0, 5.36, 20.77], [1.9, 6.71, 20.76], [1.76, 8.0, 22.7], [3.69, 9.36, 22.61], [3.3, 5.28, 24.58], [1.41, 6.62, 24.51], [1.9, 13.81, 7.91], [3.8, 14.86, 7.34], [0.0, 10.74, 9.28], [1.9, 12.08, 9.38], [1.9, 13.44, 11.29], [0.0, 14.79, 11.24], [3.8, 16.11, 13.16], [1.9, 12.08, 13.16], [1.9, 13.43, 15.06], [3.8, 14.77, 15.06], [0.0, 10.74, 16.96], [1.9, 12.08, 16.96], [1.9, 13.43, 18.86], [0.0, 14.77, 18.86], [3.79, 10.74, 20.72], [1.9, 12.09, 20.76], [2.03, 13.48, 22.65], [0.14, 14.8, 22.68], [0.13, 11.12, 23.98], [2.03, 12.17, 24.57], [0.96, 11.17, 48.66], [0.96, 8.85, 47.98], [2.86, 6.6, 47.75], [2.86, 12.0, 47.82], [2.86, 9.9, 47.14], [0.96, 8.64, 45.76], [0.96, 6.38, 45.15], [0.96, 11.99, 45.05], [2.86, 9.58, 44.88], [2.86, 7.35, 44.23], [0.96, 6.02, 42.85], [2.86, 11.84, 42.15], [0.96, 9.4, 42.08], [2.86, 7.0, 42.0], [2.86, 4.75, 41.31], [2.86, 11.51, 39.9], [2.86, 9.28, 39.21], [0.96, 6.85, 39.13], [0.96, 12.5, 39.05], [0.96, 10.25, 38.36], [2.86, 8.96, 36.96], [2.86, 6.72, 36.26], [2.86, 12.35, 36.19], [0.96, 9.94, 36.11], [0.96, 7.69, 35.41], [2.86, 6.4, 34.01], [0.96, 12.22, 33.31], [2.86, 9.79, 33.24], [0.96, 7.39, 33.16], [0.96, 5.14, 32.46], [0.96, 11.82, 31.12], [0.99, 9.59, 30.45], [2.86, 7.17, 30.25], [0.94, 4.84, 30.23], [2.89, 10.54, 29.61], [1.02, 9.32, 28.18], [1.12, 7.26, 27.2], [2.91, 4.51, 26.96], [2.91, 10.36, 27.39], [3.0, 8.22, 26.6], [2.86, 3.11, 48.66], [2.86, 0.79, 47.98], [0.96, 14.66, 47.75], [0.96, 3.94, 47.82], [0.96, 1.84, 47.14], [2.86, 0.58, 45.76], [2.86, 14.43, 45.15], [2.86, 3.93, 45.05], [0.96, 1.53, 44.88], [0.96, 15.41, 44.23], [2.86, 14.07, 42.85], [0.96, 3.78, 42.15], [2.86, 1.35, 42.08], [0.96, 15.06, 42.0], [0.96, 12.81, 41.31], [0.96, 3.46, 39.9], [0.96, 1.23, 39.21], [2.86, 14.9, 39.13], [2.86, 4.45, 39.05], [2.86, 2.19, 38.36], [0.96, 0.9, 36.96], [0.96, 14.78, 36.26], [0.96, 4.29, 36.19], [2.86, 1.89, 36.11], [2.86, 15.75, 35.41], [0.96, 14.46, 34.01], [2.86, 4.17, 33.31], [0.96, 1.73, 33.24], [2.86, 15.44, 33.16], [2.86, 13.19, 32.46], [2.85, 3.84, 31.05], [2.82, 1.59, 30.22], [0.93, 15.35, 30.19], [2.9, 12.8, 30.19], [0.93, 2.62, 29.35], [2.78, 1.18, 28.0], [2.63, 15.11, 27.46], [0.89, 12.63, 27.79], [0.95, 2.31, 27.09], [0.72, 15.69, 26.36]], "relaxed_positions_A": [[1.9, 3.07, 7.91], [3.8, 4.12, 7.34], [0.0, 16.11, 9.28], [1.9, 1.34, 9.38], [1.9, 2.7, 11.29], [0.0, 4.05, 11.24], [3.8, 5.37, 13.16], [1.9, 1.34, 13.16], [1.9, 2.69, 15.06], [3.8, 4.03, 15.06], [0.0, 0.0, 16.96], [1.9, 1.34, 16.96], [1.9, 2.69, 18.86], [0.0, 4.03, 18.86], [0.01, 0.01, 20.75], [1.91, 1.34, 20.74], [1.91, 2.68, 22.64], [3.78, 4.02, 22.66], [0.46, 0.11, 24.48], [2.33, 1.45, 24.52], [1.9, 8.44, 7.91], [3.8, 9.49, 7.34], [0.0, 5.37, 9.28], [1.9, 6.71, 9.38], [1.9, 8.07, 11.29], [0.0, 9.42, 11.24], [3.8, 10.74, 13.16], [1.9, 6.71, 13.16], [1.9, 8.06, 15.06], [3.8, 9.4, 15.06], [0.0, 5.37, 16.96], [1.9, 6.71, 16.96], [1.9, 8.06, 18.86], [0.0, 9.4, 18.86], [0.01, 5.36, 20.78], [1.9, 6.72, 20.76], [1.76, 8.0, 22.71], [3.69, 9.36, 22.62], [3.28, 5.28, 24.59], [1.39, 6.62, 24.53], [1.9, 13.81, 7.91], [3.8, 14.86, 7.34], [0.0, 10.74, 9.28], [1.9, 12.08, 9.38], [1.9, 13.44, 11.29], [0.0, 14.79, 11.24], [3.8, 16.11, 13.16], [1.9, 12.08, 13.16], [1.9, 13.43, 15.06], [3.8, 14.77, 15.06], [0.0, 10.74, 16.96], [1.9, 12.08, 16.96], [1.9, 13.43, 18.86], [0.0, 14.77, 18.86], [3.78, 10.74, 20.72], [1.9, 12.09, 20.76], [2.03, 13.48, 22.64], [0.14, 14.8, 22.67], [0.13, 11.13, 23.98], [2.02, 12.17, 24.57], [0.96, 11.17, 48.68], [0.96, 8.85, 48.0], [2.86, 6.6, 47.76], [2.87, 12.0, 47.84], [2.86, 9.9, 47.16], [0.96, 8.64, 45.78], [0.97, 6.38, 45.16], [0.96, 11.99, 45.07], [2.86, 9.59, 44.89], [2.86, 7.36, 44.24], [0.96, 6.02, 42.87], [2.86, 11.84, 42.17], [0.96, 9.41, 42.1], [2.86, 7.01, 42.02], [2.86, 4.76, 41.33], [2.86, 11.52, 39.92], [2.86, 9.29, 39.23], [0.96, 6.85, 39.15], [0.96, 12.51, 39.07], [0.96, 10.26, 38.38], [2.86, 8.96, 36.97], [2.86, 6.73, 36.28], [2.86, 12.35, 36.2], [0.96, 9.95, 36.12], [0.96, 7.7, 35.43], [2.86, 6.4, 34.03], [0.96, 12.23, 33.33], [2.86, 9.79, 33.26], [0.96, 7.39, 33.18], [0.96, 5.14, 32.48], [0.97, 11.82, 31.13], [0.99, 9.61, 30.44], [2.87, 7.16, 30.25], [0.94, 4.86, 30.26], [2.89, 10.54, 29.61], [1.02, 9.33, 28.17], [1.12, 7.26, 27.24], [2.91, 4.5, 26.97], [2.9, 10.38, 27.38], [3.0, 8.2, 26.63], [2.86, 3.12, 48.68], [2.86, 0.8, 48.0], [0.96, 14.66, 47.76], [0.97, 3.94, 47.84], [0.96, 1.84, 47.16], [2.86, 0.59, 45.78], [2.87, 14.44, 45.16], [2.86, 3.94, 45.07], [0.96, 1.53, 44.89], [0.96, 15.41, 44.24], [2.86, 14.08, 42.87], [0.96, 3.79, 42.17], [2.86, 1.35, 42.1], [0.96, 15.06, 42.02], [0.96, 12.81, 41.33], [0.96, 3.46, 39.92], [0.96, 1.23, 39.23], [2.86, 14.91, 39.15], [2.86, 4.45, 39.07], [2.86, 2.2, 38.38], [0.96, 0.91, 36.97], [0.96, 14.78, 36.28], [0.96, 4.29, 36.2], [2.86, 1.89, 36.12], [2.86, 15.75, 35.43], [0.96, 14.46, 34.03], [2.86, 4.17, 33.33], [0.96, 1.74, 33.26], [2.86, 15.45, 33.18], [2.86, 13.2, 32.48], [2.85, 3.85, 31.07], [2.82, 1.61, 30.22], [0.94, 15.35, 30.18], [2.89, 12.81, 30.22], [0.93, 2.62, 29.35], [2.78, 1.17, 28.0], [2.61, 15.13, 27.44], [0.91, 12.62, 27.81], [0.95, 2.31, 27.11], [0.72, 15.67, 26.35]], "largest_force_eV_per_A": 0.042}, "notes_on_the_results": {"warnings": ["The comparison with measurements had no search of the whole zone, and took every spin–orbit shift from r²SCAN, so it doesn't test how the edges of Bi₂O₂Se are found here."]}, "run_times": ["structure search with the learned potential PET-MAD and D3 (140 atoms): 195 s on 16 vCPUs (Intel Xeon).", "r²SCAN+rVV10 potentials and edges of a bulk crystal in our DFT code, 2 runs (2 to 5 atoms): 4 to 5 s each on 16 vCPUs (AMD EPYC).", "HSE06 band edges of a bulk crystal in our DFT code, 2 runs (2 to 5 atoms): 6 to 9 s each on 16 vCPUs (AMD EPYC, Intel Xeon).", "r²SCAN+rVV10 relaxation of a slab in our DFT code, 3 runs (60 to 140 atoms): 23 to 285 s each on 16 vCPUs (AMD EPYC).", "r²SCAN+rVV10 single point of a slab in our DFT code, 3 runs (60 to 140 atoms): 39 to 212 s each on 16 vCPUs (AMD EPYC, Intel Xeon).", "HSE06 band edges of ZnS, at listed points and over the zone, in our DFT code (2 atoms): 8 s on 16 vCPUs (AMD EPYC).", "HSE06 band edges of Bi₂O₂Se, at listed points and over the zone, in our DFT code (5 atoms): 14 s on 16 vCPUs (AMD EPYC).", "HSE06 band edges of Bi₂O₂Se over the zone, without and with spin–orbit coupling, each started from r²SCAN, in our DFT code (5 atoms): 34 s on 16 vCPUs (Intel Xeon)."]}